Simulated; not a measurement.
{"material": "Fm-3m Pt(100) on I-4 Cu₂ZnGeTe₄(001)", "family": "metals on semiconductors and insulators", "design": {"substrate": "Cu2ZnGeTe4", "film": "Pt", "fit": 1}, "method": "One abrupt interface between two stoichiometric slabs in vacuum, at 0 K, with the film strained to the substrate. Indices are on the axes of each space group's standard setting. Each crystal was relaxed beforehand in r²SCAN+rVV10 in VASP. The learned potential PET-MAD ranked its faces and endings, and with D3 chose the arrangement, and but for magnetic metals and some other magnets set the film's thinning and inner displacements and each slab's far face, which DFT holds as they are. r²SCAN+rVV10 in our DFT code (PAW, 480 eV, dipole correction) relaxed up to 6 Å on each side of the interface, and the same atoms of each slab alone, for up to three pairs of endings. The values are those of the pair with the highest work of separation less the cost of its two cuts, which is the potential's less what the bare slabs gain in DFT. Band edges are those of the unstrained bulk crystals in HSE06, plus any spin–orbit shift from r²SCAN in VASP, lined up by the atoms' potentials in each slab's middle, and followed to the interface along any field there.", "check_against_measurements": {"summary": "The barriers were compared with published measurements on 249 pairs, whatever face was measured and with a pair's two barriers related by its measured gap, and were 0.45 eV off for electrons and 0.53 for holes (root mean square), with the largest misses on wide gaps. Their differences between two substrates under one metal beat predicting none, though for electrons only narrowly without the gaps of over 5 eV, but those between two metals on one substrate didn't: they were 0.44 eV off against 0.38, though 70% of those measured at 0.2 eV or more had the right sign. The works were compared with those of 62 pairs, mostly from liquid drops on ceramics or glass and then raised by 28% (the median by which the solid metals' calculated surface energies exceed their liquids' measured surface tensions), and were 0.76 J/m² too high on average, most of all on nitrides, SiC and diamond, and their differences were worse than predicting none (1.04 against 0.54 J/m²). The dipole is unchecked. Where two metals' barriers were calculated to differ by 0.65 eV or more, the measured difference was typically a third of that, so a ranking of metals is the calculation's, and may not hold in real contacts. The 25 electron barriers that were calculated at 0.6 eV or less, with 1.5 eV or more for holes, were 0.5 eV too low on average. About a fifth of the library was added after this comparison: most of its magnets, ordered alloys and semimetals, every crystal of over 24 atoms, and those with Pr, Nd or a noble gas. Eleven electron barriers with those metals, seven of them Cr's, were then 0.77 eV off, or 0.43 without Cr on BN, which was 2.2 eV too low. Three more were stopped unfinished.", "properties": {"electron barrier": {"bar": "missed, with an error in a change of substrate of 0.63 eV, against a bar of 0.40 and 1.31 for predicting no change", "least_change_taken_as_resolved": "0.65 eV"}, "hole barrier": {"bar": "missed, with an error in a change of substrate of 0.80 eV, against a bar of 0.40 and 1.71 for predicting no change", "least_change_taken_as_resolved": "0.8 eV"}}, "failed": {"a barrier's change between two metals on one substrate": "an error of 0.44 eV, against a bar of 0.40 and 0.38 for predicting no change", "work of separation": "an error in a change of 1.04 J/m², against a bar of 0.45 and 0.54 for predicting no change"}}, "warnings": ["Spin–orbit coupling may close or invert Cu₂ZnGeTe₄'s gap, which these edges don't allow for, so they may be out by a few tenths of an eV.", "Nothing tests how far the two crystals would react in time, or whether this interface could be grown. Other faces, endings or oxygen contents can give very different values."], "caution": "Some of these results are doubtful; see the notes after them.", "substrate": {"formula": "Cu2ZnGeTe4", "space_group": "I-4", "lattice_lengths_A": [5.994, 5.994, 11.93], "face": "(001)", "cells_in_the_ending": 2, "outer_planes_before_relaxing": "CuGe, Te₄ at 1.5 Å, Cu₂Zn₂ at 3.0 Å", "on_the_relaxed_bare_face": "each element's outermost atom lies at a depth of 0.0 Å for Ge, 0.2 Å for Te, 0.4 Å for Cu and 1.7 Å for Zn", "hse06_gap_eV": 0.39, "r2scan_rvv10_gap_without_spin_orbit_coupling_eV": 0.04, "spin_orbit_coupling_included": true, "bare_ionisation_energy_eV": 5.48, "bare_electron_affinity_eV": 5.09}, "film": {"formula": "Pt", "space_group": "Fm-3m", "lattice_lengths_A": [3.935, 3.935, 3.935], "face": "(100)", "cells_in_the_ending": 1, "outer_planes_before_relaxing": "Pt, Pt at 2.0 Å", "note": "The lattice lengths are the unstrained crystal's, and the bare levels the strained film's.", "bare_work_function_eV": 5.81}, "fit": "9 cells of Pt(100) on 2 of Cu₂ZnGeTe₄(001), with [01-1] along [110], in 71.9 Å² and 118 atoms; the film is strained by +1.5% and +1.5% in the plane and −2.5% along its normal", "values": {"electron_barrier_eV": 0.11, "hole_barrier_eV": 0.28, "work_of_separation_J_per_m2": 2.49, "shortest_distance_across_A": 2.48, "interface_dipole_eV": 0.61}, "standard_errors": {"electron_barrier_eV": 0.2, "hole_barrier_eV": 0.2, "interface_dipole_eV": 0.2}, "definitions": {"electron_barrier_eV": "The substrate's conduction edge less the Fermi level.", "hole_barrier_eV": "The Fermi level less the substrate's valence edge.", "work_of_separation_J_per_m2": "The energy to part the interface into two relaxed slabs, with the film still strained.", "shortest_distance_across_A": "The shortest distance between an atom of the substrate and one of the film.", "interface_dipole_eV": "How far joining raises the film's levels against the substrate's, from where a common vacuum level puts them.", "standard_errors": "Rough allowances for tied endings, a field in a slab, charge in r²SCAN's bands or a semimetal's gap on the k-mesh. They aren't statistical, and leave out the method's own error."}, "search": ["the learned potential PET-MAD, with D3's dispersion, relaxed 32 placings, and has a work of separation of 2.41 J/m² for this one", "Cu₂ZnGeTe₄(001) is made neutral by a partly filled outer plane, and ends, before relaxing and in 2 cells of its face, in CuGe, Te₄ at 1.5 Å, Cu₂Zn₂ at 3.0 Å"], "other_endings": [], "bonding": "shortest distance across 2.48 Å (Pt–Ge, the film's atom first); contacts within 1.17 times their covalent radii and 0.7 Å of both atoms' shortest: Pt–Ge 5.6 per nm² at 2.48–2.55 Å, Pt–Te 15.3 per nm² at 2.58–3.08 Å, Pt–Cu 5.6 per nm² at 2.64–2.66 Å", "structure": {"cell_A": [[5.994, 5.994, 0.0], [-5.994, 5.994, 0.0], [0.0, 0.0, 46.08]], "symbols": "Cu Ge Te Te Te Te Cu Zn Cu Zn Te Te Te Te Cu Ge Cu Ge Te Te Te Te Cu Zn Cu Zn Te Te Te Te Cu Ge Cu Ge Te Te Te Te Cu Zn Cu Zn Te Te Te Te Cu Ge Cu Ge Te Te Te Te Cu Zn Cu Zn Te Te Te Te Cu Ge Pt Pt Pt Pt Pt Pt Pt Pt Pt Pt Pt Pt Pt Pt Pt Pt Pt Pt Pt Pt Pt Pt Pt Pt Pt Pt Pt Pt Pt Pt Pt Pt Pt Pt Pt Pt Pt Pt Pt Pt Pt Pt Pt Pt Pt Pt Pt Pt Pt Pt Pt Pt Pt Pt", "substrate_atoms": 64, "positions_from_the_learned_potential_A": [[3.64, 6.53, 7.69], [1.37, 9.97, 6.57], [1.09, 2.09, 6.9], [-1.35, 10.32, 6.88], [1.43, 7.29, 6.68], [-1.07, 3.93, 6.91], [2.97, 3.02, 8.39], [0.06, 0.18, 8.38], [2.91, 8.94, 8.32], [-0.08, 5.89, 8.4], [-1.58, 1.62, 9.98], [1.46, 10.46, 9.86], [-1.52, 7.54, 9.85], [1.53, 4.44, 9.95], [0.0, 3.0, 11.42], [-3.0, 5.99, 11.42], [0.0, 8.99, 11.42], [3.0, 5.99, 11.42], [-1.43, 10.49, 12.93], [1.43, 1.49, 12.93], [-1.43, 4.5, 12.93], [1.43, 7.49, 12.93], [-0.0, 0.0, 14.4], [-3.0, 8.99, 14.4], [0.0, 5.99, 14.4], [-3.0, 3.0, 14.4], [1.49, 4.56, 15.88], [-1.49, 7.43, 15.88], [-4.5, 4.56, 15.88], [4.5, 7.43, 15.88], [3.0, 5.99, 17.39], [-0.0, 8.99, 17.39], [-3.0, 5.99, 17.39], [-0.0, 3.0, 17.39], [-4.43, 7.5, 18.89], [4.43, 4.49, 18.89], [1.56, 7.5, 18.89], [-1.56, 4.49, 18.89], [-3.0, 8.99, 20.37], [-0.0, 0.0, 20.37], [3.0, 8.99, 20.37], [0.0, 5.99, 20.37], [-1.5, 1.56, 21.84], [1.5, 10.42, 21.84], [-1.5, 7.56, 21.84], [1.5, 4.43, 21.84], [0.0, 3.0, 23.35], [-3.0, 5.99, 23.35], [0.0, 8.99, 23.35], [3.0, 5.99, 23.35], [-1.37, 10.47, 24.82], [1.5, 1.58, 24.9], [-1.51, 4.43, 24.91], [1.26, 7.41, 24.91], [-5.93, 6.0, 26.2], [-2.82, 8.89, 26.39], [-0.11, 5.77, 26.6], [2.83, 8.93, 26.34], [2.18, 4.99, 27.66], [-0.82, 8.12, 28.01], [-4.54, 4.67, 27.94], [4.51, 7.35, 27.65], [-2.52, 6.24, 28.3], [-0.66, 4.38, 28.56], [-0.59, 8.28, 39.51], [-2.58, 8.28, 37.64], [-0.59, 8.28, 35.73], [-2.59, 8.3, 33.83], [-0.59, 8.32, 31.96], [-2.63, 8.3, 29.98], [1.41, 10.28, 39.51], [-0.59, 10.28, 37.64], [1.41, 10.28, 35.73], [-0.59, 10.3, 33.85], [1.39, 10.29, 31.94], [-0.53, 10.25, 29.83], [-2.58, 6.29, 39.51], [-4.58, 6.29, 37.64], [-2.59, 6.29, 35.73], [-4.6, 6.29, 33.83], [-2.59, 6.28, 31.97], [-4.58, 6.38, 29.99], [1.41, 6.29, 39.51], [-0.59, 6.29, 37.64], [1.41, 6.29, 35.73], [-0.58, 6.28, 33.83], [1.47, 6.27, 31.9], [-0.53, 6.32, 30.06], [3.41, 8.28, 39.51], [1.41, 8.28, 37.64], [3.41, 8.28, 35.73], [1.42, 8.28, 33.83], [3.42, 8.24, 31.88], [1.46, 8.23, 30.02], [-0.59, 4.29, 39.51], [-2.58, 4.29, 37.64], [-0.59, 4.29, 35.73], [-2.59, 4.28, 33.83], [-0.61, 4.27, 31.9], [-2.66, 4.22, 29.98], [3.41, 4.29, 39.51], [1.41, 4.29, 37.64], [3.41, 4.29, 35.73], [1.42, 4.28, 33.79], [3.47, 4.32, 31.83], [1.4, 4.2, 29.95], [5.41, 6.29, 39.51], [3.41, 6.29, 37.64], [5.41, 6.29, 35.73], [3.42, 6.27, 33.81], [5.38, 6.26, 31.82], [3.41, 6.21, 29.72], [1.41, 2.29, 39.51], [-0.59, 2.29, 37.64], [1.41, 2.29, 35.73], [-0.6, 2.28, 33.8], [1.4, 2.28, 31.88], [-0.55, 2.28, 29.85]], "relaxed_positions_A": [[3.64, 6.53, 7.69], [1.37, 9.97, 6.57], [1.09, 2.09, 6.9], [-1.35, 10.32, 6.88], [1.43, 7.29, 6.68], [-1.07, 3.93, 6.91], [2.97, 3.02, 8.39], [0.06, 0.18, 8.38], [2.91, 8.94, 8.32], [-0.08, 5.89, 8.4], [-1.58, 1.62, 9.98], [1.46, 10.46, 9.86], [-1.52, 7.54, 9.85], [1.53, 4.44, 9.95], [0.0, 3.0, 11.42], [-3.0, 5.99, 11.42], [0.0, 8.99, 11.42], [3.0, 5.99, 11.42], [-1.43, 10.49, 12.93], [1.43, 1.49, 12.93], [-1.43, 4.5, 12.93], [1.43, 7.49, 12.93], [0.0, 0.0, 14.4], [-3.0, 8.99, 14.4], [0.0, 5.99, 14.4], [-3.0, 3.0, 14.4], [1.49, 4.56, 15.88], [-1.49, 7.43, 15.88], [-4.5, 4.56, 15.88], [4.5, 7.43, 15.88], [3.0, 5.99, 17.39], [0.0, 8.99, 17.39], [-3.0, 5.99, 17.39], [0.0, 3.0, 17.39], [-4.43, 7.5, 18.89], [4.43, 4.49, 18.89], [1.56, 7.5, 18.89], [-1.56, 4.49, 18.89], [-3.0, 8.99, 20.37], [0.0, 0.0, 20.37], [3.0, 8.99, 20.37], [0.0, 5.99, 20.37], [-1.5, 1.56, 21.84], [1.5, 10.42, 21.84], [-1.5, 7.56, 21.84], [1.5, 4.43, 21.84], [0.0, 3.0, 23.35], [-3.0, 5.99, 23.35], [0.0, 8.99, 23.35], [3.0, 5.99, 23.35], [-1.41, 10.45, 24.81], [1.49, 1.59, 24.89], [-1.52, 4.43, 24.91], [1.29, 7.41, 24.87], [-5.96, 6.01, 26.16], [-2.86, 8.89, 26.48], [-0.14, 5.81, 26.59], [2.81, 8.91, 26.41], [2.15, 5.04, 27.7], [-0.8, 8.09, 27.97], [-4.55, 4.72, 27.9], [4.5, 7.33, 27.68], [-2.54, 6.26, 28.35], [-0.66, 4.36, 28.53], [-0.57, 8.27, 39.49], [-2.57, 8.27, 37.63], [-0.57, 8.27, 35.71], [-2.58, 8.29, 33.84], [-0.58, 8.31, 31.96], [-2.61, 8.31, 30.02], [1.43, 10.27, 39.49], [-0.57, 10.26, 37.63], [1.42, 10.27, 35.71], [-0.57, 10.28, 33.87], [1.4, 10.28, 31.95], [-0.51, 10.24, 29.79], [-2.57, 6.27, 39.49], [-4.57, 6.27, 37.63], [-2.57, 6.27, 35.71], [-4.58, 6.28, 33.84], [-2.58, 6.27, 31.99], [-4.57, 6.36, 30.03], [1.43, 6.27, 39.49], [-0.57, 6.27, 37.63], [1.42, 6.27, 35.71], [-0.57, 6.27, 33.84], [1.49, 6.24, 31.94], [-0.54, 6.29, 30.1], [3.42, 8.27, 39.49], [1.43, 8.27, 37.63], [3.42, 8.27, 35.71], [1.43, 8.26, 33.83], [3.44, 8.22, 31.91], [1.46, 8.21, 30.07], [-0.57, 4.27, 39.49], [-2.57, 4.27, 37.63], [-0.57, 4.27, 35.71], [-2.58, 4.26, 33.84], [-0.6, 4.25, 31.94], [-2.65, 4.21, 30.0], [3.42, 4.27, 39.49], [1.43, 4.27, 37.63], [3.42, 4.27, 35.71], [1.43, 4.27, 33.8], [3.5, 4.31, 31.87], [1.4, 4.18, 30.02], [5.42, 6.27, 39.49], [3.42, 6.27, 37.63], [5.42, 6.27, 35.71], [3.43, 6.27, 33.84], [5.39, 6.24, 31.86], [3.42, 6.19, 29.75], [1.43, 2.27, 39.49], [-0.57, 2.27, 37.63], [1.42, 2.27, 35.71], [-0.58, 2.27, 33.82], [1.41, 2.26, 31.94], [-0.53, 2.27, 29.88]], "largest_force_eV_per_A": 0.022}, "notes_on_the_results": {"known_limit": "Against measurements of liquid metals on crystals with a gap, this method's works of separation did worse than predicting no change. They are those of ideal, clean faces, and can be many times the measured ones, above all on diamond, SiC and nitrides. Our DFT code often warns that a k-mesh, which is shifted off Γ, lacks the crystal's symmetry. For 107 bulk crystals with that warning, the HSE06 gaps were within 0.1 eV of VASP's. Its effect on the slabs is untested. ", "warnings": ["Cu₂ZnGeTe₄'s bare levels, and so the dipole, are those of its partly filled plane, and may be far from a real surface's. So may the line-up, where the crystals hardly bond.", "The Fermi level has reached r²SCAN's own conduction band, whose carriers hold it back, so the barriers are less sure. The edges are read just behind the relaxed atoms.", "The joined cell has rearranged, moving an atom of Ge in Cu₂ZnGeTe₄ by 1.7 Å, and another search could end elsewhere.", "Alone, the slab of Cu₂ZnGeTe₄ has rearranged, moving an atom of Cu by 1.8 Å. Its bare levels are that slab's, and the work is measured against it."]}, "run_times": ["structure search with the learned potential PET-MAD and D3 (118 atoms): 237 s on 16 vCPUs (AMD EPYC).", "r²SCAN+rVV10 potentials and edges of a bulk crystal in our DFT code (8 atoms): 10 s on 16 vCPUs (AMD EPYC).", "HSE06 band edges of a bulk crystal in our DFT code (8 atoms): 16 s on 16 vCPUs (AMD EPYC).", "r²SCAN+rVV10 relaxation of a slab in our DFT code, 3 runs (54 to 118 atoms): 78 to 338 s each on 16 vCPUs (AMD EPYC, Intel Xeon).", "r²SCAN+rVV10 single point of a slab in our DFT code, 3 runs (54 to 118 atoms): 83 to 466 s each on 16 vCPUs (AMD EPYC, Intel Xeon)."]}